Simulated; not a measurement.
{"formula": "KH4Cl5", "space_group": "I4_1/a", "property": "effective masses", "method": {"name": "r²SCAN without spin–orbit coupling or phonons, as the bare bands' conductivity masses, averaged over each edge's carriers at 300 K", "program": "The DFT code and BoltzTraP2 26.3.1", "known_error": "We have no test on bands as narrow as its holes', whose masses depend strongly on the functional, and whose real carriers often hop as small polarons, while in our tests the electrons' masses of 12 semiconductors were 8% off HSE06's."}, "notes": ["A carrier's mass is the harmonic mean over directions.", "The distance to the next band is the least at one k-point, among the states within 0.1 eV of the edge.", "Coordinates of k are in the reciprocal axes of the conventional cell.", "The remaining notes are on the crystal's structure and ground state.", "The gap of a halide in r²SCAN is typically 25 to 35% too narrow, by our tests."], "values": {"electron_mass_mₑ": 0.51, "electron_masses_by_direction_mₑ": {"in the ab plane": 0.5, "along c": 0.54}, "electron_density_of_states_mass_mₑ": 0.51, "effective_density_of_conduction_states_at_300_K_per_cm3": 9e+18, "conduction_bottom_at": "Γ", "distance_to_the_next_conduction_band_eV": 1.12, "hole_mass_mₑ": 6.2, "hole_masses_by_direction_mₑ": {"in the ab plane": 4.7, "along c": 16}, "hole_density_of_states_mass_mₑ": 11, "effective_density_of_valence_states_at_300_K_per_cm3": 8.8e+20, "valence_top_at": "near k = (0.31, 0.44, 0)", "distance_to_the_next_valence_band_eV": 0.0}, "structure": {"origin_choice": 2, "cell": {"a": 7.843, "c": 15.963}, "sites": [["K", "4a", 0, 0.25, 0.125], ["H", "16f", 0.1258, 0.0811, 0.6899], ["Cl", "4b", 0, 0.25, 0.625], ["Cl", "16f", 0.2156, 0.0338, 0.9834]], "relaxed_in": "r²SCAN", "starting_structure": "a guess, made by putting other elements into another crystal's structure, and relaxing or resizing it with learned potentials"}, "ground_state": {"method": "r²SCAN", "program": "dft", "energy_above_hull_meV_per_atom": 6, "magnetic_order": "none"}, "run_times": {"this_property": ["r²SCAN single point with band energies, 5 runs (20 atoms, 16 k-points): from 6 s (bands at 24 k-points) to 33 s (bands at 164 k-points) on 16 vCPUs, summing to 87 s.", "r²SCAN single point with band energies (20 atoms, 16 k-points, bands at 1 k-point): 7 s on 4 vCPUs (Intel Xeon).", "BoltzTraP2, band interpolation and Boltzmann transport (20 atoms, 11 bands, 412 irreducible k-points): 7 s on 4 vCPUs (Intel Xeon).", "Together these used 24 vCPU-minutes."]}}